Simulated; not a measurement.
{"property": "segregation of a dopant, solute or vacancy to a planar fault", "host": "Ru", "host_structure": "hcp", "fault": "coherent twin boundary on (1 0 -1 1)", "guest": "Sn on a site of Ru", "series": ["Guests on sites of Ru at the coherent twin boundary on (1 0 -1 1) in hcp Ru"], "definition": "A segregation energy is that of the cell with the guest at a site, less that with it at the reference, 8.4 Å from the fault's middle. A negative one means that the fault binds the guest. The crystal is mirrored across the boundary.", "method": "r²SCAN, with plane waves and PAW, in a fixed periodic cell of 252 sites, in which the faults lie 19 Å apart and the guest 9.7 Å from its images. The learned potential PET-MAD, which knows no charge, relaxed 15 starts, with the guest or its neighbours pushed off each site. r²SCAN relaxed every atom, from each ideal site, keeping each start's symmetry. The plane waves faded out smoothly about a cutoff of 450 eV, with Gaussian smearing of 0.2 eV, and energies are taken to zero width. It was relaxed on 4×3×1 k-points, and its energy is on 7×6×1 (generalised). The DFT code's search for lower electronic states ran on each final structure, on the coarser mesh, and included magnetic ones. PBEsol and RPBE repeated the main sites as single points on r²SCAN's structures, at 360 and 360 eV. The structures were scaled by 0.996 for PBEsol and 1.011 for RPBE, which brings the pure host to that functional's own volume. There is no spin–orbit coupling, and no vibration or temperature. Neighbours are listed out to 3.22 Å, or to 1.22 times the nearest one's distance if that is more.", "known_errors": "These segregation energies haven't been checked against measurements. Wider or longer cells, or denser k-meshes, moved the energies of ten substitutional solutes in nonmagnetic elemental metals by 0.005 eV (5%) on average, and at most by 0.02. Larger cells weren't tried in compounds. A search with three times the starts and no symmetry changed one of 13 cases drawn at random, none of them an interstitial, by over 0.01 eV. That was Ni in TiN, by 0.06, which can leave its site in several directions. A metal's expansion is an estimate, corrected by the finer mesh's stress and a guessed stiffness, and can differ by 0.05 Å from its relaxed structure's.", "segregation_energy_on_the_tighter_site_in_the_fault's_middle_plane_eV": {"r2SCAN": -0.18, "PBEsol": -0.192, "RPBE": -0.165}, "agreement": "The methods agree on the sign. They span 0.027, or 15% of their mean size.", "lowest_site_near_the_fault": {"height_ang": 0.0, "segregation_energy_eV": {"r2SCAN": -0.181, "PBEsol": -0.197, "RPBE": -0.187}}, "sites": [{"height_ang": 0.0, "segregation_energy_eV": {"r2SCAN": -0.18, "PBEsol": -0.192, "RPBE": -0.165}, "r2SCAN": {"without_the_guest": {"neighbours_ang": "2 Ru at 2.526, 4 Ru at 2.610, 2 Ru at 2.617, 1 Ru at 2.623, 2 Ru at 2.704", "bader_charge_e": 0.0}, "neighbours_ang": "2 Ru at 2.621, 1 Ru at 2.683, 4 Ru at 2.689, 2 Ru at 2.706, 2 Ru at 2.739", "move_off_the_site_ang": 0.03, "bader_charge_e": 0.59, "segregation_on_the_coarser_mesh_eV": -0.211}}, {"height_ang": 0.0, "segregation_energy_eV": {"r2SCAN": -0.181, "PBEsol": -0.197, "RPBE": -0.187}, "r2SCAN": {"without_the_guest": {"neighbours_ang": "2 Ru at 2.617, 1 Ru at 2.623, 2 Ru at 2.704, 4 Ru at 2.726, 4 Ru at 2.886", "bader_charge_e": 0.0}, "neighbours_ang": "2 Ru at 2.668, 1 Ru at 2.680, 2 Ru at 2.772, 4 Ru at 2.806, 4 Ru at 2.944", "move_off_the_site_ang": 0.01, "bader_charge_e": 0.64, "segregation_on_the_coarser_mesh_eV": -0.221}}, {"height_ang": -1.89, "segregation_energy_eV": {"r2SCAN": -0.066}, "r2SCAN": {"without_the_guest": {"neighbours_ang": "3 Ru at 2.609, 1 Ru at 2.675, 2 Ru at 2.685, 2 Ru at 2.704, 2 Ru at 2.716, 2 Ru at 2.726", "bader_charge_e": -0.01}, "neighbours_ang": "1 Ru at 2.642, 2 Ru at 2.688, 2 Ru at 2.738, 1 Ru at 2.756, 2 Ru at 2.768, 2 Ru at 2.800, 2 Ru at 2.810", "move_off_the_site_ang": 0.08, "bader_charge_e": 0.62, "segregation_on_the_coarser_mesh_eV": -0.097}}, {"height_ang": -8.07, "segregation_energy_eV": {"r2SCAN": 0.018}, "r2SCAN": {"without_the_guest": {"neighbours_ang": "6 Ru at 2.642, 6 Ru at 2.705", "bader_charge_e": 0.0}, "neighbours_ang": "5 Ru at 2.718, 1 Ru at 2.728, 4 Ru at 2.765, 2 Ru at 2.771", "move_off_the_site_ang": 0.0, "bader_charge_e": 0.62, "segregation_on_the_coarser_mesh_eV": 0.014}}, {"height_ang": -8.41, "role": "the reference", "stands_at_eV": 0.0, "r2SCAN": {"without_the_guest": {"neighbours_ang": "6 Ru at 2.643, 4 Ru at 2.702, 2 Ru at 2.705", "bader_charge_e": 0.0}, "neighbours_ang": "3 Ru at 2.716, 2 Ru at 2.722, 1 Ru at 2.729, 4 Ru at 2.763, 2 Ru at 2.772", "move_off_the_site_ang": 0.0, "bader_charge_e": 0.63}}], "relaxation_volume_at_the_reference_from_the_cell's_pressure_r2SCAN_ang3": 6.0, "clean_fault_r2SCAN": {"energy_mJ_per_m2": 589, "expansion_along_the_normal_ang": 0.06, "volume_for_each_site_ang3": 13.55}, "perfect_crystal_r2SCAN": {"space_group": "P6_3/mmc (194)", "unstrained_cell_to_which_the_indices_refer": {"a_ang": 2.704, "b_ang": 2.704, "c_ang": 4.263, "alpha": 90.0, "beta": 90.0, "gamma": 120.0}, "bulk_modulus_at_fixed_shape_and_sites_GPa": 338}, "structures_r2SCAN": {"about": "The atoms are those nearest the guest, in Å from it, with z along the fault's normal.", "cell_ang": [[0.0, -9.727, 0.0], [9.465, 4.864, 0.0], [0.0, 0.0, 37.078]], "at_a_height_of_0.0_ang": ["Sn 0.000 0.000 0.000", "Ru 0.000 -1.167 -2.347", "Ru 0.000 -1.167 2.347", "Ru 0.000 2.683 0.000", "Ru 1.412 1.186 -1.957", "Ru 1.412 1.186 1.957", "Ru -1.412 1.186 -1.957", "Ru -1.412 1.186 1.957", "Ru 1.367 -2.335 0.000", "Ru -1.367 -2.335 0.000", "Ru 2.739 -0.033 0.000", "Ru -2.739 -0.033 0.000", "Ru 2.703 -1.129 -2.287", "Ru 2.703 -1.129 2.287", "Ru -2.703 -1.129 -2.287", "Ru -2.703 -1.129 2.287", "Ru -2.707 2.584 0.000", "Ru 2.707 2.584 0.000", "Ru 0.000 -3.699 -1.877", "Ru 0.000 -3.699 1.877", "Ru 1.356 -0.007 -4.311", "Ru 1.356 -0.007 4.311", "Ru -1.356 -0.007 -4.311", "Ru -1.356 -0.007 4.311", "Ru 0.000 2.251 -3.973", "Ru 0.000 2.251 3.973", "Ru -1.353 3.746 -2.278", "Ru -1.353 3.746 2.278", "Ru 1.353 3.746 -2.278", "Ru 1.353 3.746 2.278"], "at_the_reference": ["Sn 0.000 0.000 0.000", "Ru 0.000 -2.695 0.337", "Ru 1.381 2.311 0.359", "Ru -1.381 2.311 0.359", "Ru -1.381 -1.542 -1.768", "Ru 1.381 -1.542 -1.768", "Ru 0.000 1.168 2.467", "Ru 2.762 -0.001 0.009", "Ru -2.762 -0.001 0.009", "Ru -1.390 -1.137 2.101", "Ru 1.390 -1.137 2.101", "Ru 1.374 1.151 -2.114", "Ru -1.374 1.151 -2.114", "Ru -2.702 -2.614 0.339", "Ru 2.702 -2.614 0.339", "Ru 0.000 3.372 -1.716", "Ru 2.703 1.129 2.402", "Ru -2.703 1.129 2.402", "Ru 0.000 -0.375 -3.772", "Ru 0.000 -3.733 -2.056", "Ru 0.000 3.740 2.049", "Ru -1.357 -3.745 2.399", "Ru 1.357 -3.745 2.399", "Ru 1.355 0.004 4.456", "Ru 4.061 2.256 0.347", "Ru -4.061 2.256 0.347", "Ru -1.355 0.004 4.456", "Ru -4.063 -1.500 -1.722", "Ru 4.063 -1.500 -1.722", "Ru 2.703 3.389 -1.715"]}, "run_times": ["r²SCAN relaxation of the perfect crystal, in the DFT code (2 atoms): 19 s on 8 vCPUs (AMD EPYC).", "a search of a boundary's structures on the learned potential PET-MAD (36 atoms): 39 s on 16 vCPUs (Intel Xeon).", "r²SCAN relaxation of a fault, with single points of it and of the perfect crystal, in the DFT code (36 atoms): 875 s on 16 vCPUs (AMD EPYC).", "a search of a guest's sites and forms on the learned potential PET-MAD (252 atoms): 95 s on 16 vCPUs (AMD EPYC).", "r²SCAN runs of the wide cell without a guest, in the DFT code, 2 runs (252 atoms): 631 to 3,319 s each on 16 vCPUs (Intel Xeon, Intel Xeon 6975P-C).", "r²SCAN relaxation and single point of a guest at one site, in the DFT code, 5 runs (252 atoms): 2,495 to 5,329 s each on 32 vCPUs (AMD EPYC, AMD EPYC 9755, Intel Xeon).", "PBEsol search for the perfect crystal's volume, in the DFT code (2 atoms): 7 s on 8 vCPUs (AMD EPYC).", "PBEsol single points on r²SCAN's structures, in the DFT code, 3 runs (252 atoms): 52 to 70 s each on one H100.", "RPBE search for the perfect crystal's volume, in the DFT code (2 atoms): 9 s on 8 vCPUs (AMD EPYC).", "RPBE single points on r²SCAN's structures, in the DFT code, 3 runs (252 atoms): 47 to 50 s each on one H100."]}